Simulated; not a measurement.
{"material": "Ia-3 La₂O₃(110) on Fddd RuGa₂(111)", "family": "junctions of semiconductors and insulators", "design": {"substrate": "RuGa2", "film": "La2O3 Ia-3", "fit": 1}, "method": "One abrupt interface between two stoichiometric slabs in vacuum, at 0 K, with the film strained to the substrate. Indices are on the axes of each space group's standard setting. Each crystal was relaxed beforehand in r²SCAN+rVV10 in VASP. The learned potential PET-MAD ranked its faces and endings, and with D3 chose the arrangement, and but for magnetic metals and some other magnets set the film's thinning and inner displacements and each slab's far face, which DFT holds as they are. r²SCAN+rVV10 in our DFT code (PAW, 480 eV, dipole correction) relaxed up to 6 Å on each side of the interface, and the same atoms of each slab alone, for up to three pairs of endings. The values are those of the pair with the highest work of separation less the cost of its two cuts, which is the potential's less what the bare slabs gain in DFT. Band edges are those of the unstrained bulk crystals in HSE06, plus any spin–orbit shift from r²SCAN in VASP, lined up by the atoms' potentials in each slab's middle, and followed to the interface along any field there.", "check_against_measurements": {"summary": "The valence offsets were compared with published measurements on 103 pairs, whatever face was measured, and the conduction offsets on 40, many of them derived from measured gaps. They were 0.91 and 0.93 eV off (root mean square). Half of the valence offsets were within 0.38 eV, but 19 missed by over 1 eV, and the worst by 3.9 eV. Sorted afterwards, those with a face that is said to be made neutral by a partly filled plane, or with a warning of a field, did no better than predicting no change, and those with a gap of over 6 eV were about 1.2 eV off. The work and the dipole are unchecked. About a fifth of the library was added after this comparison: most of its magnets, ordered alloys and semimetals, every crystal of over 24 atoms, and those with Pr, Nd or a noble gas.", "properties": {"valence offset": {"bar": "missed, with a mean error in a change of 0.92 eV, against a bar of 0.35 and 1.76 for predicting no change", "least_change_taken_as_resolved": "0.95 eV"}, "conduction offset": {"bar": "missed, with a mean error in a change of 0.70 eV, against a bar of 0.35 and 1.42 for predicting no change", "least_change_taken_as_resolved": "0.95 eV"}}}, "warnings": ["Only those faces of La₂O₃ that have small cells were tried, so it may have one of lower energy.", "Nothing tests how far the two crystals would react in time, or whether this interface could be grown. Other faces, endings or oxygen contents can give very different values."], "caution": "Some of these results are doubtful; see the notes after them.", "substrate": {"formula": "RuGa2", "space_group": "Fddd", "lattice_lengths_A": [4.714, 8.158, 8.668], "face": "(111)", "cells_in_the_ending": 1, "outer_planes_before_relaxing": "Ga, RuGa at 1.1 Å, RuGa at 2.3 Å", "on_the_relaxed_bare_face": "each element's outermost atom lies at a depth of 0.0 Å for Ga and 1.0 Å for Ru", "hse06_gap_eV": 0.59, "r2scan_rvv10_gap_without_spin_orbit_coupling_eV": 0.28, "spin_orbit_coupling_included": true, "bare_ionisation_energy_eV": 4.29, "bare_electron_affinity_eV": 3.7}, "film": {"formula": "La2O3", "space_group": "Ia-3", "lattice_lengths_A": [11.335, 11.335, 11.335], "face": "(110)", "cells_in_the_ending": 1, "outer_planes_before_relaxing": "LaO₃, La₃O₃ at 0.4 Å, La₃O₄ at 2.2 Å, LaO₂ at 2.5 Å", "on_the_relaxed_bare_face": "each element's outermost atom lies at a depth of 0.0 Å for O and 0.1 Å for La", "note": "The lattice lengths are the unstrained crystal's, and the bare levels the strained film's.", "hse06_gap_eV": 4.91, "r2scan_rvv10_gap_without_spin_orbit_coupling_eV": 3.78, "spin_orbit_coupling_included": true, "bare_ionisation_energy_eV": 5.22, "bare_electron_affinity_eV": 0.31}, "fit": "1 cell of La₂O₃(110) on 4 of RuGa₂(111), with [1-11] along [1-21], in 90.3 Å² and 244 atoms; the film is strained by +3.1% and −3.6% in the plane and +0.1% along its normal", "values": {"valence_offset_eV": -4.05, "conduction_offset_eV": 0.27, "work_of_separation_J_per_m2": 1.33, "shortest_distance_across_A": 1.92, "interface_dipole_eV": -3.12, "alignment": "straddling (type I), with the lower conduction edge in RuGa₂ and the higher valence edge in RuGa₂"}, "standard_errors": {}, "definitions": {"valence_offset_eV": "The film's valence edge less the substrate's.", "conduction_offset_eV": "The film's conduction edge less the substrate's.", "work_of_separation_J_per_m2": "The energy to part the interface into two relaxed slabs, with the film still strained.", "shortest_distance_across_A": "The shortest distance between an atom of the substrate and one of the film.", "interface_dipole_eV": "How far joining raises the film's levels against the substrate's, from where a common vacuum level puts them."}, "search": ["the learned potential PET-MAD, with D3's dispersion, relaxed 32 placings of 2 pairs of endings, and has a work of separation of 1.36 J/m² for this one", "RuGa₂ ends, before relaxing and in one cell of its face, in Ga, RuGa at 1.1 Å, RuGa at 2.3 Å", "La₂O₃ ends, before relaxing and in one cell of its face, in LaO₃, La₃O₃ at 0.4 Å, La₃O₄ at 2.2 Å, LaO₂ at 2.5 Å"], "other_endings": ["in the same DFT with La₂O₃ ending in La₃O₄, LaO₂ at 0.4 Å, LaO₃ at 2.0 Å, La₃O₃ at 2.4 Å, which ranks 0.07 J/m² behind: valence offset −3.81 eV, conduction offset +0.51 eV, dipole −3.00 eV and work of separation 1.26 J/m², with a bare ionisation energy of 5.10 eV for La₂O₃ and O–Ga nearest across (its joined cell's furthest atom, of Ga, moved 2.50 Å; less sure, for next to no gap in the joined cell, states deep in a bare slab's gap and a rearranged joined cell)"], "bonding": "shortest distance across 1.92 Å (O–Ga, the film's atom first); contacts within 1.17 times their covalent radii and 0.7 Å of both atoms' shortest: O–Ga 5.5 per nm² at 1.92–1.98 Å, La–Ru 4.4 per nm² at 2.93–4.04 Å, La–Ga 4.4 per nm² at 3.02–3.71 Å", "structure": {"cell_A": [[8.242, -4.791, 0.0], [2.359, 9.581, 0.0], [0.0, 0.0, 56.0]], "symbols": "Ga Ga Ru Ru Ga Ga Ga Ga Ru Ru Ga Ga Ga Ga Ru Ru Ga Ga Ga Ga Ru Ru Ga Ga Ga Ga Ru Ru Ga Ga Ga Ga Ru Ru Ga Ga Ga Ga Ru Ru Ga Ga Ga Ga Ru Ru Ga Ga Ga Ga Ru Ru Ga Ga Ga Ga Ru Ru Ga Ga Ga Ga Ru Ru Ga Ga Ga Ga Ru Ru Ga Ga Ga Ga Ru Ru Ga Ga Ga Ga Ru Ru Ga Ga Ga Ga Ru Ru Ga Ga Ga Ga Ru Ru Ga Ga Ga Ga Ru Ru Ga Ga Ga Ga Ru Ru Ga Ga Ga Ga Ru Ru Ga Ga Ga Ga Ru Ru Ga Ga Ga Ga Ru Ru Ga Ga Ga Ga Ru Ru Ga Ga Ga Ga Ru Ru Ga Ga Ga Ga Ru Ru Ga Ga La O O O La La O O O La O La O O La La O O La O La O O O La La O O O La O La O O La La O O La O La O O O La La O O O La O La O O La La O O La O La O O O La La O O O La O La O O La La O O La O La O O O La La O O O La O La O O La La O O La O", "substrate_atoms": 144, "positions_from_the_learned_potential_A": [[2.38, 3.11, 7.29], [3.85, 0.53, 7.88], [4.73, 2.87, 8.32], [2.38, 4.74, 9.36], [2.39, 2.15, 9.6], [4.73, 4.22, 10.44], [4.76, 1.66, 10.79], [2.39, 3.62, 11.71], [2.38, 1.07, 12.05], [4.72, 3.03, 12.94], [4.71, 0.5, 13.24], [2.35, 2.46, 14.16], [3.56, 4.7, 14.49], [4.74, 1.87, 15.41], [1.19, 4.13, 15.71], [2.37, 1.3, 16.63], [3.53, 3.55, 16.93], [4.7, 0.72, 17.85], [1.2, 2.96, 18.18], [2.38, 0.13, 19.1], [3.54, 2.39, 19.4], [1.19, 4.35, 20.32], [1.17, 1.81, 20.62], [3.52, 3.77, 21.55], [3.56, 1.22, 21.87], [1.2, 3.18, 22.8], [1.18, 0.65, 23.09], [3.53, 2.59, 24.0], [3.51, 0.07, 24.33], [1.15, 2.03, 25.24], [2.39, 4.23, 25.58], [3.57, 1.45, 26.52], [4.71, 3.65, 26.72], [1.08, 0.81, 27.65], [2.05, 3.14, 28.06], [3.15, 0.69, 28.91], [3.56, 7.9, 7.29], [5.03, 5.32, 7.88], [3.55, -1.92, 8.32], [1.2, -0.05, 9.36], [3.57, 6.94, 9.6], [3.55, -0.57, 10.44], [5.94, 6.45, 10.79], [3.57, 8.41, 11.71], [3.56, 5.86, 12.05], [3.54, -1.76, 12.94], [5.88, 5.29, 13.24], [3.53, 7.25, 14.16], [2.38, -0.09, 14.49], [5.92, 6.66, 15.41], [2.37, 8.92, 15.71], [3.54, 6.09, 16.63], [2.35, -1.24, 16.93], [5.88, 5.51, 17.85], [2.38, 7.75, 18.18], [3.56, 4.92, 19.1], [4.72, 7.18, 19.4], [2.37, 9.14, 20.32], [2.35, 6.6, 20.62], [2.34, -1.02, 21.55], [4.74, 6.01, 21.87], [2.38, 7.97, 22.8], [2.36, 5.44, 23.09], [4.74, 7.41, 23.98], [4.68, 4.9, 24.42], [2.38, 6.77, 25.23], [1.19, -0.52, 25.49], [4.77, 6.08, 26.99], [3.5, -1.11, 26.95], [2.33, 5.61, 27.66], [3.29, 7.91, 27.79], [6.31, 7.05, 29.34], [7.09, 3.11, 7.29], [8.57, 0.53, 7.88], [9.44, 2.87, 8.32], [7.09, 4.74, 9.36], [7.1, 2.15, 9.6], [9.44, 4.22, 10.44], [9.48, 1.66, 10.79], [7.1, 3.62, 11.71], [7.09, 1.07, 12.05], [9.43, 3.03, 12.94], [9.42, 0.5, 13.24], [7.06, 2.46, 14.16], [8.27, 4.7, 14.49], [9.45, 1.87, 15.41], [5.9, 4.13, 15.71], [7.08, 1.3, 16.63], [8.24, 3.55, 16.93], [9.41, 0.72, 17.85], [5.92, 2.96, 18.18], [7.09, 0.13, 19.1], [8.25, 2.39, 19.4], [5.9, 4.35, 20.32], [5.88, 1.81, 20.62], [8.23, 3.77, 21.55], [8.27, 1.22, 21.87], [5.91, 3.18, 22.8], [5.89, 0.65, 23.09], [8.25, 2.6, 23.96], [8.24, 0.09, 24.36], [5.88, 2.03, 25.22], [7.06, 4.24, 25.51], [8.25, 1.5, 26.57], [9.41, 3.7, 26.59], [5.97, 0.9, 27.63], [6.86, 3.22, 28.05], [8.52, 0.35, 28.91], [5.91, -1.68, 7.29], [7.39, -4.26, 7.88], [8.26, -1.92, 8.32], [5.92, -0.05, 9.36], [5.93, -2.64, 9.6], [8.26, -0.57, 10.44], [8.3, -3.13, 10.79], [5.93, -1.17, 11.71], [8.27, 5.86, 12.05], [8.26, -1.76, 12.94], [8.24, -4.29, 13.24], [5.88, -2.33, 14.16], [7.09, -0.09, 14.49], [8.27, -2.92, 15.41], [4.72, -0.67, 15.71], [8.26, 6.09, 16.63], [7.06, -1.24, 16.93], [8.23, -4.07, 17.85], [4.74, -1.83, 18.18], [8.27, 4.92, 19.1], [7.07, -2.4, 19.4], [4.72, -0.44, 20.32], [7.06, 6.6, 20.62], [7.05, -1.02, 21.55], [7.09, -3.57, 21.87], [4.73, -1.61, 22.8], [7.07, 5.44, 23.09], [7.06, -2.17, 23.98], [9.38, 4.88, 24.28], [6.95, 6.82, 25.27], [5.9, -0.5, 25.52], [7.08, -3.31, 26.48], [8.22, -1.07, 26.73], [7.19, 5.66, 27.6], [5.91, -1.54, 27.9], [9.26, 4.82, 28.73], [9.4, 0.01, 48.71], [8.1, 6.2, 48.66], [4.94, 0.32, 48.62], [0.73, 2.53, 48.59], [2.91, 1.59, 48.46], [8.13, 3.98, 48.47], [2.05, -0.49, 48.13], [3.19, 4.08, 48.27], [9.7, 2.32, 48.42], [4.07, -1.83, 48.27], [6.61, 3.19, 46.97], [7.43, -2.63, 46.94], [8.15, -0.16, 46.8], [5.03, 6.55, 46.71], [3.05, 7.93, 46.69], [5.97, 0.83, 46.57], [9.3, 4.6, 46.55], [3.81, 1.84, 46.32], [4.52, 4.25, 46.34], [5.33, -1.51, 46.3], [7.97, 3.59, 44.79], [2.02, -0.78, 44.77], [8.55, -2.41, 44.77], [1.79, 7.05, 44.66], [9.05, 0.04, 44.56], [6.14, 7.23, 44.59], [3.01, 4.03, 44.47], [7.01, 1.43, 44.4], [6.0, 4.84, 44.42], [2.51, 1.54, 44.35], [5.34, -1.63, 42.91], [2.94, 8.17, 42.85], [8.97, 4.51, 42.84], [4.16, 1.97, 42.66], [7.43, -2.79, 42.6], [4.49, 4.39, 42.6], [4.83, 6.81, 42.54], [8.26, -0.51, 42.35], [6.05, 0.61, 42.34], [1.29, 0.84, 42.28], [4.09, -2.36, 40.83], [3.0, 3.95, 40.75], [1.99, 7.4, 40.76], [5.96, 4.76, 40.68], [8.18, 3.95, 40.6], [2.84, 1.56, 40.58], [7.19, 1.73, 40.51], [6.29, -3.2, 40.45], [4.59, -0.04, 40.41], [9.28, 0.41, 40.35], [1.3, 0.75, 38.89], [4.46, 4.58, 38.82], [5.19, 7.0, 38.79], [7.9, -0.65, 38.69], [5.97, 0.8, 38.59], [3.02, 7.98, 38.58], [4.03, 2.25, 38.48], [9.09, 4.19, 38.37], [7.46, -2.98, 38.35], [2.38, 5.64, 38.28], [2.65, 1.19, 36.82], [7.33, 1.64, 36.76], [5.63, 4.79, 36.72], [4.74, -0.13, 36.66], [6.1, 7.23, 36.56], [9.09, 0.03, 36.59], [5.97, -3.16, 36.49], [4.05, 8.58, 36.41], [0.69, 2.44, 36.42], [7.84, 3.95, 36.34], [2.39, 5.53, 34.86], [5.89, 1.01, 34.85], [3.65, 2.14, 34.82], [9.43, 4.36, 34.61], [4.5, 4.39, 34.55], [7.44, -2.81, 34.59], [7.77, -0.37, 34.5], [5.29, 6.66, 34.37], [3.06, 7.78, 34.41], [6.6, 3.24, 34.28], [9.39, 0.04, 32.79], [6.0, -3.23, 32.7], [4.9, 0.24, 32.79], [0.64, 2.4, 32.64], [2.84, 1.57, 32.63], [8.06, 3.96, 32.5], [1.86, -0.71, 32.53], [3.33, 4.01, 32.33], [9.87, 2.35, 32.4], [4.04, -1.95, 32.51], [6.3, 3.16, 31.11], [7.44, -2.57, 30.8], [8.06, -0.19, 30.74], [5.09, 6.56, 30.74], [3.04, 7.89, 30.76], [5.9, 0.86, 30.6], [9.52, 4.62, 30.62], [3.7, 1.71, 30.43], [4.48, 4.19, 30.21], [5.27, -1.58, 30.46]], "relaxed_positions_A": [[2.38, 3.11, 7.29], [3.85, 0.53, 7.88], [4.73, 2.87, 8.32], [2.38, 4.74, 9.36], [2.39, 2.15, 9.6], [4.73, 4.22, 10.44], [4.76, 1.66, 10.79], [2.39, 3.62, 11.71], [2.38, 1.07, 12.05], [4.72, 3.03, 12.94], [4.71, 0.5, 13.24], [2.35, 2.46, 14.16], [3.56, 4.7, 14.49], [4.74, 1.87, 15.41], [1.19, 4.13, 15.71], [2.37, 1.3, 16.63], [3.53, 3.55, 16.93], [4.7, 0.72, 17.85], [1.2, 2.96, 18.18], [2.38, 0.13, 19.1], [3.54, 2.39, 19.4], [1.19, 4.35, 20.32], [1.17, 1.81, 20.62], [3.52, 3.77, 21.55], [3.56, 1.22, 21.87], [1.2, 3.18, 22.8], [1.18, 0.65, 23.09], [3.54, 2.6, 24.02], [3.52, 0.09, 24.32], [1.17, 2.03, 25.25], [2.4, 4.23, 25.57], [3.59, 1.44, 26.56], [4.73, 3.63, 26.75], [1.06, 0.82, 27.65], [2.12, 3.12, 28.04], [3.04, 0.59, 28.97], [3.56, 7.9, 7.29], [5.03, 5.32, 7.88], [3.55, -1.92, 8.32], [1.2, -0.05, 9.36], [3.57, 6.94, 9.6], [3.55, -0.57, 10.44], [5.94, 6.45, 10.79], [3.57, 8.41, 11.71], [3.56, 5.86, 12.05], [3.54, -1.76, 12.94], [5.88, 5.29, 13.24], [3.53, 7.25, 14.16], [2.38, -0.09, 14.49], [5.92, 6.66, 15.41], [2.37, 8.92, 15.71], [3.54, 6.09, 16.63], [2.35, -1.24, 16.93], [5.88, 5.51, 17.85], [2.38, 7.75, 18.18], [3.56, 4.92, 19.1], [4.72, 7.18, 19.4], [2.37, 9.14, 20.32], [2.35, 6.6, 20.62], [2.34, -1.02, 21.55], [4.74, 6.01, 21.87], [2.38, 7.97, 22.8], [2.36, 5.44, 23.09], [4.75, 7.42, 23.97], [4.7, 4.92, 24.42], [2.43, 6.77, 25.23], [1.22, -0.51, 25.49], [4.83, 6.07, 27.03], [3.53, -1.1, 27.02], [2.38, 5.58, 27.68], [3.33, 7.91, 27.76], [6.33, 7.11, 29.34], [7.09, 3.11, 7.29], [8.57, 0.53, 7.88], [9.44, 2.87, 8.32], [7.09, 4.74, 9.36], [7.1, 2.15, 9.6], [9.44, 4.22, 10.44], [9.48, 1.66, 10.79], [7.1, 3.62, 11.71], [7.09, 1.07, 12.05], [9.43, 3.03, 12.94], [9.42, 0.5, 13.24], [7.06, 2.46, 14.16], [8.27, 4.7, 14.49], [9.45, 1.87, 15.41], [5.9, 4.13, 15.71], [7.08, 1.3, 16.63], [8.24, 3.55, 16.93], [9.41, 0.72, 17.85], [5.92, 2.96, 18.18], [7.09, 0.13, 19.1], [8.25, 2.39, 19.4], [5.9, 4.35, 20.32], [5.88, 1.81, 20.62], [8.23, 3.77, 21.55], [8.27, 1.22, 21.87], [5.91, 3.18, 22.8], [5.89, 0.65, 23.09], [8.25, 2.6, 23.98], [8.27, 0.1, 24.36], [5.9, 2.06, 25.19], [7.09, 4.27, 25.51], [8.3, 1.5, 26.58], [9.45, 3.7, 26.59], [6.01, 0.95, 27.64], [6.93, 3.25, 28.02], [8.59, 0.28, 28.94], [5.91, -1.68, 7.29], [7.39, -4.26, 7.88], [8.26, -1.92, 8.32], [5.92, -0.05, 9.36], [5.93, -2.64, 9.6], [8.26, -0.57, 10.44], [8.3, -3.13, 10.79], [5.93, -1.17, 11.71], [8.27, 5.86, 12.05], [8.26, -1.76, 12.94], [8.24, -4.29, 13.24], [5.88, -2.33, 14.16], [7.09, -0.09, 14.49], [8.27, -2.92, 15.41], [4.72, -0.67, 15.71], [8.26, 6.09, 16.63], [7.06, -1.24, 16.93], [8.23, -4.07, 17.85], [4.74, -1.83, 18.18], [8.27, 4.92, 19.1], [7.07, -2.4, 19.4], [4.72, -0.44, 20.32], [7.06, 6.6, 20.62], [7.05, -1.02, 21.55], [7.09, -3.57, 21.87], [4.73, -1.61, 22.8], [7.07, 5.44, 23.09], [7.07, -2.16, 23.99], [9.39, 4.88, 24.28], [6.95, 6.83, 25.27], [5.93, -0.51, 25.5], [7.11, -3.3, 26.45], [8.23, -1.05, 26.74], [7.26, 5.68, 27.63], [5.96, -1.53, 27.88], [9.34, 4.88, 28.73], [9.38, 0.03, 48.76], [8.08, 6.22, 48.7], [4.92, 0.34, 48.67], [0.71, 2.55, 48.64], [2.89, 1.61, 48.5], [8.11, 4.0, 48.52], [2.03, -0.47, 48.17], [3.17, 4.09, 48.31], [9.68, 2.34, 48.47], [4.05, -1.81, 48.32], [6.58, 3.21, 47.01], [7.41, -2.61, 46.99], [8.13, -0.14, 46.84], [5.01, 6.57, 46.75], [3.03, 7.95, 46.74], [5.95, 0.85, 46.62], [9.28, 4.62, 46.6], [3.79, 1.86, 46.36], [4.5, 4.27, 46.38], [5.31, -1.49, 46.35], [7.95, 3.61, 44.84], [1.99, -0.76, 44.82], [8.53, -2.39, 44.82], [1.77, 7.07, 44.71], [9.03, 0.06, 44.61], [6.12, 7.25, 44.64], [2.99, 4.05, 44.52], [6.99, 1.45, 44.45], [5.98, 4.86, 44.47], [2.48, 1.56, 44.4], [5.32, -1.61, 42.96], [2.92, 8.19, 42.9], [8.95, 4.53, 42.89], [4.13, 1.98, 42.7], [7.41, -2.78, 42.64], [4.47, 4.41, 42.64], [4.81, 6.83, 42.59], [8.24, -0.49, 42.4], [6.03, 0.63, 42.39], [1.26, 0.86, 42.33], [4.07, -2.34, 40.88], [2.97, 3.97, 40.79], [1.97, 7.42, 40.81], [5.94, 4.78, 40.73], [8.16, 3.97, 40.65], [2.82, 1.58, 40.63], [7.16, 1.75, 40.56], [6.27, -3.18, 40.5], [4.57, -0.02, 40.45], [9.26, 0.43, 40.4], [1.28, 0.77, 38.94], [4.44, 4.6, 38.87], [5.17, 7.01, 38.84], [7.88, -0.63, 38.74], [5.95, 0.82, 38.63], [3.0, 8.0, 38.63], [4.01, 2.27, 38.53], [9.07, 4.2, 38.42], [7.44, -2.96, 38.4], [2.36, 5.66, 38.32], [2.63, 1.21, 36.87], [7.31, 1.66, 36.81], [5.61, 4.81, 36.77], [4.72, -0.11, 36.71], [6.08, 7.25, 36.61], [9.07, 0.05, 36.63], [5.95, -3.14, 36.53], [4.03, 8.6, 36.46], [0.67, 2.46, 36.46], [7.81, 3.97, 36.38], [2.37, 5.55, 34.91], [5.87, 1.04, 34.88], [3.63, 2.16, 34.85], [9.42, 4.38, 34.66], [4.49, 4.41, 34.57], [7.43, -2.79, 34.62], [7.75, -0.35, 34.54], [5.27, 6.69, 34.41], [3.05, 7.8, 34.42], [6.59, 3.27, 34.34], [9.38, 0.05, 32.82], [5.97, -3.21, 32.74], [4.89, 0.28, 32.81], [0.62, 2.42, 32.67], [2.84, 1.6, 32.61], [8.06, 3.97, 32.52], [1.85, -0.68, 32.57], [3.33, 4.04, 32.36], [9.87, 2.37, 32.43], [4.01, -1.9, 32.53], [6.27, 3.15, 31.2], [7.38, -2.54, 30.84], [8.06, -0.16, 30.76], [5.1, 6.59, 30.76], [3.03, 7.92, 30.77], [5.9, 0.87, 30.57], [9.49, 4.64, 30.65], [3.68, 1.68, 30.41], [4.53, 4.24, 30.25], [5.24, -1.51, 30.51]], "largest_force_eV_per_A": 0.065}, "notes_on_the_results": {"warnings": ["Alone, the slab of RuGa₂ has states deep in its gap, as a face that isn't fully reconstructed does. Its bare levels, the dipole and the work may therefore be far from a real surface's, and so may the line-up where the crystals hardly bond.", "The joined cell has next to no gap in r²SCAN, so the offsets depend on how the states there are filled.", "The joined cell has rearranged, moving an atom of Ga in RuGa₂ by 2.6 Å, and another search could end elsewhere."]}, "run_times": ["structure search with the learned potential PET-MAD and D3 (244 atoms): 807 s on 16 vCPUs (AMD EPYC).", "r²SCAN+rVV10 potentials and edges of a bulk crystal in our DFT code, 2 runs (6 to 40 atoms): 5 to 14 s each on 16 vCPUs (AMD EPYC).", "HSE06 band edges of a bulk crystal in our DFT code (6 atoms): 21 s on 16 vCPUs (AMD EPYC).", "HSE06 band edges of a bulk crystal in our DFT code (40 atoms): 18 s on 60 vCPUs (AMD EPYC).", "r²SCAN+rVV10 relaxation of a slab in our DFT code, 5 runs (100 to 244 atoms): 149 to 1,889 s each on 16 vCPUs (AMD EPYC, Intel Xeon).", "r²SCAN+rVV10 single point of a slab in our DFT code, 5 runs (100 to 244 atoms): 63 to 321 s each on 16 vCPUs (AMD EPYC, Intel Xeon)."]}